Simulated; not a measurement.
{"material": "amorphous Ge₃₆Si₉Se₅₅", "family": "chalcogenide glasses", "design": {"Ge": 36, "As": 0, "Sb": 0, "Si": 9, "Ga": 0, "chalcogens": {"Se": 100}}, "nominal_atomic_percent": {"Ge": 36, "Si": 9, "Se": 55.0}, "method": "One small cell of this glass, which a learned potential quenched from the melt. r²SCAN-D3 in the DFT code relaxed the atoms without spin, in a cell whose volume the potential had set, and HSE06 was run on the result. A gap lies between a cell's highest filled and lowest empty levels at Γ. The gap without tail states leaves about four orbitals per hundred atoms out of each band. The formation energy is from the elements' crystals, with no correction. The quench is many orders of magnitude faster than any real melt's, and the glass has no hydrogen or pores, so a deposited film may be denser or lighter. This composition may crystallise or unmix when it is really melted. In tests r²SCAN-D3 lowered the potential's resting cells by 20 to 75 meV/atom, so the potential's structures are approximate.", "check_against_measurements": "None of these values has been checked against measurements.", "atoms_in_the_cell": {"Ge": 29, "Se": 44, "Si": 7}, "shows_crystalline_order": false, "formation_energy_ev_per_atom": -0.215, "r2scan_gap_ev": 1.09, "r2scan_gap_without_tail_states_ev": 1.74, "hse06_gap_ev": 1.456, "hse06_gap_without_tail_states_ev": 2.173, "relaxation": {"converged": true, "steps": 21, "energy_change_ev": -2.413, "largest_force_left_ev_per_angstrom": 0.026}, "structure_from_the_learned_potential": {"cubic_cell_side_angstrom": 13.082, "positions_angstrom": {"Ge": [[10.833, 2.395, 11.602], [5.296, 0.228, 8.092], [3.908, 1.401, 0.02], [0.148, 4.168, 8.951], [0.212, 8.329, 2.269], [7.651, 7.892, 9.735], [6.184, 5.793, 3.504], [12.171, 11.685, 8.453], [0.666, 10.398, 9.906], [11.49, 12.432, 1.847], [7.924, 8.848, 4.063], [12.71, 10.457, 0.956], [5.098, 11.321, 3.703], [12.449, 0.367, 3.895], [5.431, 3.098, 6.093], [10.769, 3.193, 4.59], [11.809, 8.704, 10.453], [10.13, 0.933, 0.508], [3.458, 4.669, 10.423], [10.651, 4.406, 1.151], [5.04, 2.375, 3.504], [5.952, 10.202, 7.54], [1.902, 11.372, 0.722], [2.869, 11.533, 10.711], [1.544, 5.752, 5.686], [3.772, 3.637, 8.009], [6.743, 7.019, 6.846], [10.512, 5.859, 3.379], [2.84, 12.181, 2.867]], "Se": [[11.09, 3.524, 7.755], [7.196, 4.775, 5.72], [1.972, 9.504, 8.081], [6.333, 10.152, 1.775], [11.64, 6.737, 12.0], [0.907, 6.266, 1.215], [2.933, 1.51, 2.409], [9.199, 6.012, 9.222], [8.396, 6.806, 2.527], [11.332, 10.527, 12.129], [0.39, 0.497, 7.678], [6.625, 0.176, 3.504], [13.042, 2.651, 3.845], [9.17, 7.647, 6.156], [9.525, 2.514, 2.345], [1.134, 11.951, 4.553], [6.239, 11.711, 9.536], [2.564, 6.925, 10.773], [10.291, 0.027, 9.057], [6.965, 1.581, 7.133], [10.445, 0.679, 5.468], [9.707, 11.206, 2.887], [8.032, 12.944, 13.034], [5.739, 4.813, 11.199], [1.744, 0.178, 12.256], [2.772, 3.713, 12.764], [9.472, 9.696, 9.453], [3.213, 4.931, 3.866], [12.48, 3.254, 0.067], [5.648, 7.998, 4.793], [3.457, 6.523, 7.161], [6.173, 3.346, 1.465], [4.314, 11.833, 6.48], [3.648, 1.46, 9.231], [12.878, 6.563, 8.178], [7.983, 11.118, 6.308], [11.617, 10.319, 6.519], [4.656, 6.829, 1.006], [8.054, 7.785, 12.16], [3.199, 9.893, 12.513], [1.588, 3.49, 6.892], [8.959, 4.208, 12.38], [2.403, 8.68, 3.329], [11.782, 7.832, 4.041]], "Si": [[4.817, 4.672, 0.192], [11.363, 1.294, 7.507], [9.518, 6.228, 11.433], [1.913, 7.305, 8.647], [7.75, 11.922, 1.948], [2.81, 6.625, 2.404], [9.528, 9.697, 7.16]]}}, "structure_relaxed_by_dft": {"cubic_cell_side_angstrom": 13.082, "positions_angstrom": {"Ge": [[10.956, 2.443, 11.686], [5.397, 0.065, 8.141], [3.743, 1.607, 12.955], [0.333, 4.007, 8.735], [0.232, 8.562, 2.237], [7.351, 7.648, 10.087], [6.515, 5.531, 3.829], [12.186, 11.515, 8.6], [0.641, 10.123, 9.971], [11.349, 12.521, 1.916], [8.276, 8.582, 4.202], [12.769, 10.656, 1.009], [4.973, 12.115, 3.838], [12.42, 0.544, 3.885], [5.642, 2.886, 6.232], [10.511, 3.004, 4.894], [11.644, 8.86, 10.623], [9.963, 0.954, 0.486], [3.377, 4.803, 10.205], [10.913, 4.183, 1.528], [4.926, 3.495, 3.231], [5.92, 9.903, 7.42], [1.953, 11.59, 0.603], [2.698, 11.681, 10.578], [1.355, 5.504, 5.615], [3.85, 3.535, 8.012], [6.689, 6.884, 6.962], [10.699, 5.656, 3.672], [2.719, 12.592, 2.772]], "Se": [[11.154, 3.325, 7.767], [7.437, 4.545, 5.945], [1.805, 9.522, 7.899], [6.105, 10.466, 2.507], [11.779, 6.6, 11.429], [0.897, 6.783, 0.815], [2.738, 1.797, 2.201], [8.801, 5.733, 9.393], [8.515, 6.381, 2.695], [11.09, 10.355, 12.439], [0.477, 0.28, 7.858], [6.702, 0.649, 3.62], [12.814, 2.878, 3.966], [9.217, 7.417, 6.398], [9.427, 2.409, 2.45], [1.206, 12.306, 4.601], [5.841, 11.318, 9.522], [2.59, 7.072, 10.441], [10.288, 12.908, 9.1], [7.154, 1.448, 7.514], [10.611, 0.393, 5.538], [9.649, 11.243, 3.028], [7.898, 12.819, 0.121], [5.717, 5.041, 10.834], [1.517, 0.316, 12.136], [2.749, 4.03, 12.533], [9.405, 9.505, 9.617], [2.877, 4.932, 3.195], [12.603, 3.02, 0.347], [5.873, 7.77, 4.733], [3.376, 6.485, 6.78], [6.036, 3.436, 1.004], [4.43, 11.7, 6.249], [3.689, 1.315, 9.147], [12.964, 6.343, 7.82], [8.0, 10.876, 6.428], [11.656, 10.093, 6.67], [4.745, 7.066, 0.777], [8.19, 7.623, 12.418], [3.631, 10.474, 12.502], [1.789, 3.221, 6.739], [9.296, 4.179, 12.65], [2.445, 8.785, 3.257], [11.662, 7.937, 3.799]], "Si": [[4.86, 4.955, 12.95], [11.47, 1.087, 7.614], [9.565, 6.126, 11.459], [1.915, 7.311, 8.292], [7.697, 12.127, 2.253], [2.833, 6.888, 2.029], [9.579, 9.519, 7.31]]}}, "run_times": ["a learned potential's quench at 0.5 K/ps in LAMMPS, 4 melts to a run, 4 runs (400 atoms): 8,137 to 8,272 s each on 4 vCPUs (AMD EPYC).", "a learned potential's quench of 6 small cells in LAMMPS (80 atoms): 290 s on 4 vCPUs (AMD EPYC).", "r²SCAN-D3 relaxation, 6 runs (78 to 80 atoms): 69 to 456 s each on 16 vCPUs (AMD EPYC, Intel Xeon).", "r²SCAN-D3 single point, 6 runs (78 to 80 atoms): 8 to 24 s each on 16 vCPUs (AMD EPYC, Intel Xeon).", "HSE06 single point, 6 runs (78 to 80 atoms): 25 to 59 s each on 16 vCPUs (AMD EPYC, Intel Xeon)."]}